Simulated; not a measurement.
{"film": "amorphous In–Ga–Zn oxide (In:Ga:Zn = 2:1:2)", "defect": "one F in place of an O", "method": "Plane-wave PAW DFT in our DFT code, at the one k-point (¼, ¼, ¼) and at the film's own fixed lattice. r²SCAN found the structures, with the middle of a smooth cutoff at 330 eV in the searches and then at 540 eV. HSE06, DD-PBE0 and HISS are single points at those structures, at 510 eV. DD-PBE0 has 1/ε∞ = 0.265 of exact exchange, by the film's calculated ε∞, and HISS is a double range-separated hybrid. An even number of electrons was relaxed without spin, and then tested for a lower magnetic state in r²SCAN, but not in the hybrids. \"HSE06, relaxed\" is no single point, but has each structure converged again in HSE06. At each charge DFT relaxed starting structures about the site. Where a first round of those gave a form of the wanted sort, with an even number of electrons, a learned potential proposed more. The lowest form of that sort was taken, which needn't be the lowest in the cell. Where hops were searched, it then settled, step by step, into any lower minimum that it reaches with its charge kept, either over less than 0.2 eV or, if that minimum is no hop away, by a way no higher than its lowest hop. The film wasn't annealed about it. At +1 it's the ion F⁻ at the chosen O's site, or within 2.5 Å of it. At −1, r²SCAN searched for a form that traps two further electrons on metals, of which one lies within 4.2 Å of that site or of the ion. Where there is none, or the level (+1/−1) lies over the conduction edge, it's a shallow donor as far as this search shows, and any such trap is at most metastable. Its starts had the ion at or beside its site, so that form and level are for an ion that has had no time to diffuse away. Parting into a neutral vacancy and a distant ion is often lower, and is estimated apart, where both were calculated. That adds the vacancy's formation energy to that of the added ion that is its cell's lowest in r²SCAN, with no interaction or barrier. Charge 0 wasn't searched, since all three traps of one electron that we tested gave it to the band in a larger cell. A hop moves the defect by over 1.5 Å, or changes which anions are bonded to each other. It keeps its charge all the way, and in r²SCAN has a barrier back of at least 0.15 eV. Ways on which the charge leaves for a band weren't aimed at, and don't count. A move of under 2.5 Å counts only if the ion both loses a metal and gains one. Changing places with an O was hardly searched. A hop may only cross the void that it's in, and leaving that can take several times as much, so the lowest doesn't show how mobile it is. Its hops were aimed at places between the film's atoms. Most leave its own site vacant, though an O may move in. Those by way of a second vacancy, which may be far lower, weren't searched. A hop's barrier is r²SCAN's highest saddle over the start, with no zero-point energy or correction for images. Where it has several, those within 0.1 eV of that one were tested too, and some lower ones, as where its prefactor is large. Its rate adds the waiting time over any of them that lengthens the wait by a quarter or more in some method. An untested one may still be the slowest. A rate is along that one way, and counts no time in any minimum but the start. A hop's end may fall further. A single hop may be undone, so these aren't the activation energies of diffusion. Rates are from harmonic transition-state theory with quantum modes and no thermal expansion, times Skodje and Truhlar's tunnelling factor for a parabolic barrier. A prefactor is one saddle's rate divided by exp(−barrier/kT), so it includes the zero-point energy, which the barrier leaves out. Every method's rate has r²SCAN's prefactor, in which any other mode within 15 cm⁻¹ of zero counts as 15. A hop is a site's lowest of its sort in r²SCAN, even where the defect would sooner ionise. A site has no value where none of that sort was converged, and may have none where its search suggests a lower one, so those that have one needn't be typical. Nor has it one in a method in which the hop is shallow, with a filled level at its start or a counted saddle over the conduction edge or within 0.3 eV of it. Of a site's hops that end with the same sort of bonds among anions, only the lowest counts, and none does where a lower way was left unjoined. Two sites that lead to one form and hop count once. Each quantity is over the sites that have it in all the methods shown, if there are at least four, and a method that lacks over a fifth of its sites isn't shown. Any groups are by the metals about the defect's anion at the start.", "film's_making": "The film is modelled by 7 cubic, periodic and stoichiometric cells of 161 atoms, with no surface and no hydrogen of their own. A learned potential cooled each from a melt, at 10 K/ps from 1,900 to 700 K, at no pressure. 1 more of this film's cells was dropped for beginning to crystallise. r²SCAN relaxed the cells to zero pressure, though a cube keeps a shear stress of about 1 GPa, and aged them: it put a vacancy (neutral, and +2) or a proton at each O, or a hydride beside each metal atom, relaxed, undid that and relaxed again, and kept any form that was over 0.04 eV lower with no O–O or metal–metal bond. A wider search can still find lower ones. A sputtered or ALD film isn't made so, and its structure may differ.", "known_errors": {"hops": "At 14 sites of seven such defects in two compositions, r²SCAN's search was repeated with about twice the starts and paths. Two, of F and Cl in an O's place, found lower starts and hadn't ended. Of the others' 14 lowest barriers, eight stayed within 0.05 eV, and six fell, by 3 to 23%, so a lower hop is often missed. Converged again in cells four times as large, in r²SCAN at the lower cutoff, 13 barriers moved by 0.06 eV (root mean square; 4% of their mean), and one of them by about 20%. Another, which moves 26 atoms, didn't converge there. At the same structures, 94 r²SCAN barriers, none of them O₂'s, differed in VASP by 0.05 eV (root mean square; 4% of their mean), and the oxide ion's by 9%. Against the RPA at the same structures, 131 barriers of F, Cl, N₂ and the oxide ion differed by 8% in r²SCAN, 4% in HSE06, 5% in DD-PBE0 and 14% in HISS (root mean squares, over their mean of 1.3 eV). These defects' prefactors weren't tested, and nor was the harmonic approximation."}, "lab_check": {"hops": "We know of no measured barrier or rate that is surely this defect's, so these values are unchecked."}, "density_g/cm³": 6.03, "sites": "14 in 7 cells, each an O that was chosen at random, apart from its cell's others", "of_which_are_in_a_lower_form_of_their_cell,_to_which_the_defect_led,_and_needn't_be_typical": 1, "sites_at_which_a_hop_was_found,_by_charge": {"+1": 14}, "the barrier of the lowest hop found at charge +1 (F moves to another place), in eV": {"sites": 12, "mean": {"r²SCAN": 1.39, "HSE06": 1.46, "DD-PBE0": 1.47, "HISS": 1.59, "HSE06, relaxed": 1.45}, "standard_deviation": {"r²SCAN": 0.66, "HSE06": 0.66, "DD-PBE0": 0.66, "HISS": 0.68, "HSE06, relaxed": 0.66}, "least": {"r²SCAN": 0.43, "HSE06": 0.51, "DD-PBE0": 0.51, "HISS": 0.57, "HSE06, relaxed": 0.51}, "most": {"r²SCAN": 2.45, "HSE06": 2.58, "DD-PBE0": 2.6, "HISS": 2.76, "HSE06, relaxed": 2.6}}, "log10 of the rate per second of the lowest hop found at charge +1 (F moves to another place), at 100 °C": {"sites": 12, "mean": {"r²SCAN": -5.5, "HSE06": -6.3, "DD-PBE0": -6.5, "HISS": -8.1, "HSE06, relaxed": -6.3}, "standard_deviation": {"r²SCAN": 9.4, "HSE06": 9.3, "DD-PBE0": 9.4, "HISS": 9.6, "HSE06, relaxed": 9.4}}, "log10 of the rate per second of the lowest hop found at charge +1 (F moves to another place), at 250 °C": {"sites": 12, "mean": {"r²SCAN": -0.1, "HSE06": -0.7, "DD-PBE0": -0.8, "HISS": -2.0, "HSE06, relaxed": -0.7}, "standard_deviation": {"r²SCAN": 6.8, "HSE06": 6.8, "DD-PBE0": 6.8, "HISS": 7.0, "HSE06, relaxed": 6.8}}, "log10 of the rate per second of the lowest hop found at charge +1 (F moves to another place), at 400 °C": {"sites": 12, "mean": {"r²SCAN": 2.8, "HSE06": 2.4, "DD-PBE0": 2.3, "HISS": 1.4, "HSE06, relaxed": 2.4}, "standard_deviation": {"r²SCAN": 5.4, "HSE06": 5.4, "DD-PBE0": 5.4, "HISS": 5.5, "HSE06, relaxed": 5.4}}}